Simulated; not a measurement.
{"formula": "YRhF7", "space_group": "P2_1/c", "property": "magnetic ground state among collinear orders", "method": {"name": "r²SCAN", "program": "dft", "known_error": "On insulators without a U in our tests, it told rightly whether a magnet has a net moment or is an antiferromagnet in 124 of 135, missed measured ordered moments by 0.4 μB on average, and gave an order to 9 of 22 that really have none. Its competing phases and elements may have used one too. Put on one zero, their energies agreed within 0.13 meV per atom in nine of ten, but about one magnetic run in fifty ended in another state."}, "notes": ["The moments are spins alone, and a site's is that within a sphere whose radius is about 0.4 of its atom's shortest bond. That holds only a third to three quarters of a 4d or 5d ion's spin.", "A label such as F1 counts that element's sites, in the structure's order."], "caution": "Some of these results are doubtful; see the notes after them.", "structure": {"cell": {"a": 8.779, "b": 5.41, "c": 11.886, "beta": 117.78}, "sites": [["Y", "4e", 0.1885, 0.2458, 0.2677], ["Rh", "4e", 0.2719, 0.7439, 0.0441], ["F", "4e", 0.0295, 0.7436, 0.9507], ["F", "4e", 0.0358, 0.5911, 0.7326], ["F", "4e", 0.2536, 0.5504, 0.1751], ["F", "4e", 0.2707, 0.0342, 0.1327], ["F", "4e", 0.2788, 0.053, 0.4601], ["F", "4e", 0.2949, 0.5562, 0.4168], ["F", "4e", 0.4846, 0.2244, 0.3597]], "relaxed_in": "r²SCAN", "starting_structure": "a guess, made by putting other elements into another crystal's structure, and relaxing or resizing it with learned potentials"}, "values": {"magnetic_order": "antiferromagnetic", "kind_of_order_is_decided_in_this_method": true, "net_moment_μB_per_formula_unit": 0.0, "site_moments_μB": {"Rh": [0.56, -0.56], "F1": [0.07, -0.07], "F4": [0.07, -0.07], "F5": [0.05, -0.05], "F7": [0.07, -0.07]}, "list_of_orders": [{"order": "the ground state's order (spins opposed in all of the Rh–Rh pairs at 5.12 Å, all at 5.19 Å, all at 5.29 Å, all at 5.36 Å and none at 5.39 Å)", "energy_meV_per_magnetic_atom": -1.9}, {"order": "spins opposed in all of the Rh–Rh pairs at 5.12 Å, all at 5.19 Å, none at 5.29 Å, none at 5.36 Å and none at 5.39 Å", "energy_meV_per_magnetic_atom": -1.8}, {"order": "spins opposed in none of the Rh–Rh pairs at 5.12 Å, all at 5.19 Å, all at 5.29 Å, none at 5.36 Å and half at 5.39 Å", "energy_meV_per_magnetic_atom": -1.5}, {"order": "spins opposed in none of the Rh–Rh pairs at 5.12 Å, all at 5.19 Å, none at 5.29 Å, all at 5.36 Å and half at 5.39 Å", "energy_meV_per_magnetic_atom": -1.3}, {"order": "parallel spins", "energy_meV_per_magnetic_atom": 0}]}, "ground_state": {"method": "r²SCAN", "program": "dft", "energy_above_hull_meV_per_atom": 0}, "notes_on_the_results": {"notes": ["By their coarse meshes of k-points, the list's energies can be several meV off.", "Spins are opposed in all of the Rh–Rh pairs at 5.12 Å and in all at 5.19 Å. The spins form alternating (1 0 −1) layers, 4.2 Å apart.", "This is the lowest state found from 14 collinear starts. The list's distances and energies, per Rh, are from rougher runs with fewer k-points, on the structure relaxed from parallel spins. With the full k-points, and relaxed only where that promised a gain, this state lies 1.9 meV per Rh below parallel spins. Relaxing this order promised next to no gain, so its structure is the one to which the parallel start relaxed. The list leaves out further states, from −0.3 up.", "Without a U, the gap in r²SCAN of a compound with moments on an open d shell can be several times too narrow.", "The ground state leaves out spin–orbit coupling, which is strong on Rh, and can change or remove the moments, and with them the order and any gap."]}}